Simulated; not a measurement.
{"title": "Ordered monolayers of R–PO(OH)₂ (R = biphenyl-4-yl) on bare anatase TiO₂(101)", "method": "Plane-wave PAW DFT in VASP 6.6.1, at 0 K with no vibrations. rev-vdW-DF2 relaxed the structures, and r²SCAN+rVV10, optB88-vdW and BEEF-vdW are single points on those. The three vdW-DFs use VASP's recommended PAW datasets at 500 eV, and r²SCAN+rVV10 harder ones at 600 eV. The single points have real-space projectors, a dipole correction and on a metal a finer mesh of k-points than the relaxations. Smearing is Gaussian, of 0.15 eV on a metal and otherwise 0.03, and energies are extrapolated to none. At each density, rigid molecules with extended chains were packed from random starts, the learned potential PET-MAD-S with D3 relaxed and varied the best of those, and DFT relaxed the lowest few. The free molecule is the lowest of up to four conformers, with its chain extended. A second search on the potential began from the lowest arrangements of the heads and their protons that it had found with ethyl tails. Where a layer seemed to lie too high it had a further start, which was built from a like layer with another tail or on a like face, or came from a longer search on the potential.", "known_errors": "This kind of calculation missed our marks against measured monolayers, each of which was compared at its measured density, or else at the one with the lowest energy per molecule. For 33 layers the change of work function was off by 0.5 to 0.6 eV (69 to 87%, by the functional), mostly too negative, which is about as poor as guessing one value. Only 8 of those were measured from a clean face, and there rev-vdW-DF2 was off by 0.4 eV (56%). The tilts of 22 were off by 23° (109%), mostly too large. The thicknesses of 13 were off by 18%, and the densities of 18 by 19%, both mostly too small. The energies are unchecked. A second, harder search of 55 random layers found a packing over 0.1 eV lower for 3 of them, by up to 0.3 eV (16%). It moved their changes of work function, which depend strongly on the packing, by about 0.14 eV (12%) on average, and by up to 1.6 eV. Finer k-points moved 16 layers' energies by at most 0.02 eV (0.3% on average). The layer is a perfect crystal with at most three molecules in its cell, on a flat face. So small a cell can space the heads unevenly, which overstates a layer's crowding. A real layer has disordered chains, domains and pinholes, and may rebuild the face, as thiolates do on Cu, Ag and Au by binding adatoms. The search started from the stated form of the head, with acidic protons free to move, so another form may be lower. No barrier to forming the layer, or to its falling apart, was calculated. The energies leave out the entropy that a gas loses on binding, and any solvent, so they don't by themselves say which density forms. ", "face": {"name": "bare anatase TiO₂(101)", "made": "The slab was cut from the bulk crystal, with 4 corrugated layers, of which the lowest is held. Its back is bare and relaxed. It keeps the lattice constants of r²SCAN+rVV10, and was relaxed again in each layer's own cell."}, "molecule": {"formula": "C₁₂H₁₁O₃P", "smiles": "OP(=O)(O)c1ccc(cc1)c1ccccc1", "R": "biphenyl-4-yl"}, "equation": "R–PO(OH)₂ → RPO₃H* + H*", "notation": "* marks what is on the face, and a negative energy is downhill from the clean face and the gas. The H* is on one of the face's anions. A tilt is from the face's normal, and the thickness runs from the clean face's highest atom to each molecule's highest, both other than H, and is averaged over the cell's molecules. The change of work function is that of the vacuum level over the face, against that under the slab. It leaves out band bending.", "layers": [{"molecules_per_nm²": 5.17, "area_per_molecule_Å²": 19.3, "molecules_in_the_cell": 2, "k_points": "3×3", "energy_of_the_equation_per_molecule_eV": {"rev-vdW-DF2": -1.92, "r²SCAN+rVV10": -2.16, "optB88-vdW": -2.35, "BEEF-vdW": -0.98}, "energy_per_area_in_rev-vdW-DF2_eV_per_nm²": -9.9, "change_of_work_function_eV": {"rev-vdW-DF2": -1.77, "r²SCAN+rVV10": -1.75, "optB88-vdW": -1.77, "BEEF-vdW": -1.72}, "tilt_of_each_tail_degrees": [11, 8], "thickness_Å": 11.5, "each_molecule's_bonds_to_the_face_Å": ["O–Ti 2.01, O–Ti 2.07", "none"], "packings_relaxed_with_the_potential": 479, "DFT's_other_packings_above_it_eV_per_molecule": [0.02, 0.12, 0.25], "notes_on_the_results": {"doubts": ["Not every molecule has a bond to the face, going by distances.", "Protons moved as it relaxed. In each cell the molecules have given 1 to the face, where by the equation they give 2. The values are of the relaxed structure."]}}, {"molecules_per_nm²": 3.45, "area_per_molecule_Å²": 29.0, "molecules_in_the_cell": 2, "k_points": "2×3", "energy_of_the_equation_per_molecule_eV": {"rev-vdW-DF2": -2.77, "r²SCAN+rVV10": -3.03, "optB88-vdW": -3.19, "BEEF-vdW": -2.18}, "energy_per_area_in_rev-vdW-DF2_eV_per_nm²": -9.6, "change_of_work_function_eV": {"rev-vdW-DF2": -1.62, "r²SCAN+rVV10": -1.6, "optB88-vdW": -1.62, "BEEF-vdW": -1.54}, "tilt_of_each_tail_degrees": [32, 42], "thickness_Å": 9.4, "each_molecule's_bonds_to_the_face_Å": ["O–Ti 1.96", "O–Ti 2.01, O–Ti 2.03"], "packings_relaxed_with_the_potential": 480, "DFT's_other_packings_above_it_eV_per_molecule": [0.0, 0.07]}, {"molecules_per_nm²": 2.58, "area_per_molecule_Å²": 38.7, "molecules_in_the_cell": 1, "k_points": "3×3", "energy_of_the_equation_per_molecule_eV": {"rev-vdW-DF2": -2.66, "r²SCAN+rVV10": -2.99, "optB88-vdW": -3.04, "BEEF-vdW": -2.08}, "energy_per_area_in_rev-vdW-DF2_eV_per_nm²": -6.9, "change_of_work_function_eV": {"rev-vdW-DF2": -1.81, "r²SCAN+rVV10": -1.82, "optB88-vdW": -1.81, "BEEF-vdW": -1.74}, "tilt_of_each_tail_degrees": [46], "thickness_Å": 8.6, "each_molecule's_bonds_to_the_face_Å": ["O–Ti 2.01, O–Ti 2.05"], "packings_relaxed_with_the_potential": 236, "DFT's_other_packings_above_it_eV_per_molecule": [0.05, 0.05]}], "between_the_densities": {"molecules_per_nm²_with_the_lowest_energy_per_molecule": {"rev-vdW-DF2": 3.45, "r²SCAN+rVV10": 3.45, "optB88-vdW": 3.45, "BEEF-vdW": 3.45}, "one_density_is_within_0.05_eV_of_the_lowest_in_every_method": true, "energy_of_each_added_molecule_eV": {"from 2.58 to 3.45 per nm²": {"rev-vdW-DF2": -3.1, "r²SCAN+rVV10": -3.1, "optB88-vdW": -3.6, "BEEF-vdW": -2.5}, "from 3.45 to 5.17 per nm²": {"rev-vdW-DF2": -0.2, "r²SCAN+rVV10": -0.4, "optB88-vdW": -0.7, "BEEF-vdW": 1.4}}, "note": "An added molecule's energy is a small difference between two layers, which magnifies their errors several times."}, "structure_of_one_layer": {"molecules_per_nm²": 3.45, "cell_Å": [[-9.438, 5.124, 0.0], [-1.888, -5.124, 0.0], [0.0, 0.0, 42.0]], "atoms_Å": ["O -1.89 -3.60 1.00 held", "Ti -1.89 -2.00 1.88 held", "O -9.44 3.63 1.66 held", "O -1.89 -0.04 2.40 held", "Ti -1.89 -4.78 2.41 held", "O -1.89 -2.95 3.38 held", "O -9.44 5.03 4.49", "Ti -1.88 -3.49 5.33", "O -9.44 2.07 5.40", "O -1.89 -1.56 5.99", "Ti -9.44 3.93 6.11", "O -1.89 -4.49 6.90", "O -9.44 3.55 8.07", "Ti -1.88 -4.92 8.85", "O -9.44 0.62 8.97", "O -1.88 -3.01 9.54", "Ti -9.45 2.49 9.75", "O -9.47 4.31 10.46", "O -9.46 2.13 11.68", "Ti -9.44 3.95 12.46", "O -1.89 -0.73 12.51", "O -1.92 -4.41 13.33", "Ti -9.46 1.17 13.43", "O -9.43 2.91 14.04", "O -3.78 1.53 1.00 held", "Ti -5.66 -2.00 1.88 held", "O -3.78 -1.50 1.66 held", "O -5.66 -0.04 2.40 held", "Ti -3.78 0.34 2.41 held", "O -5.66 -2.95 3.38 held", "O -3.78 -0.09 4.48", "Ti -3.78 1.66 5.31", "O -3.78 -3.06 5.39", "O -5.67 -1.56 5.98", "Ti -3.77 -1.20 6.07", "O -3.77 0.64 6.88", "O -3.78 -1.57 8.04", "Ti -3.78 0.26 8.79", "O -1.89 0.63 8.93", "O -5.66 -3.02 9.58", "Ti -3.76 -2.65 9.65", "O -3.79 -0.80 10.38", "O -3.66 -2.95 11.62", "Ti -3.80 -1.06 12.26", "O -5.68 -0.75 12.44", "O -3.78 0.82 12.77", "Ti -1.90 1.12 13.22", "O -3.84 -2.13 13.96", "O -7.55 1.53 1.00 held", "Ti -7.55 3.12 1.88 held", "O -7.55 -1.50 1.66 held", "O -9.44 -0.04 2.40 held", "Ti -7.55 0.34 2.41 held", "O -7.55 2.17 3.38 held", "O -7.55 -0.09 4.48", "Ti -7.56 1.66 5.32", "O -5.67 2.07 5.40", "O -7.55 3.56 5.99", "Ti -7.55 -1.19 6.07", "O -7.57 0.64 6.88", "O -7.54 -1.56 8.04", "Ti -7.57 0.26 8.81", "O -5.67 0.66 8.91", "O -7.57 2.12 9.54", "Ti -5.67 2.50 9.65", "O -7.55 -0.77 10.41", "O -5.74 2.18 11.58", "Ti -7.62 -1.07 12.32", "O -9.48 -0.70 12.47", "O -7.55 0.70 13.20", "Ti -5.66 1.11 13.16", "O -5.71 2.91 13.90", "O -9.33 0.42 15.23", "P -9.35 -0.61 16.37", "O -8.24 -1.66 16.23", "O -10.78 -1.27 16.46", "C -9.09 0.23 17.93", "C -8.03 1.14 17.96", "C -7.64 1.73 19.16", "C -8.31 1.42 20.36", "C -9.39 0.53 20.31", "C -9.78 -0.06 19.11", "C -7.87 2.06 21.62", "C -8.79 2.35 22.65", "C -8.38 3.03 23.80", "C -7.05 3.41 23.96", "C -6.12 3.11 22.96", "C -6.52 2.44 21.81", "H -11.07 -1.67 15.57", "H -7.50 1.40 17.04", "H -6.83 2.46 19.15", "H -9.92 0.26 21.23", "H -10.61 -0.78 19.10", "H -9.84 2.08 22.52", "H -9.11 3.26 24.58", "H -6.73 3.95 24.85", "H -5.07 3.39 23.08", "H -5.78 2.19 21.04", "O -2.52 0.68 15.08", "P -3.85 0.83 15.84", "O -5.13 0.54 15.03", "O -3.91 2.31 16.40", "C -3.79 -0.32 17.21", "C -2.91 -1.41 17.19", "C -2.95 -2.35 18.21", "C -3.88 -2.24 19.27", "C -4.75 -1.14 19.27", "C -4.71 -0.19 18.26", "C -3.89 -3.23 20.36", "C -4.18 -2.85 21.68", "C -4.15 -3.79 22.72", "C -3.83 -5.12 22.45", "C -3.55 -5.51 21.13", "C -3.59 -4.58 20.10", "H -4.81 2.76 16.45", "H -2.18 -1.51 16.38", "H -2.23 -3.18 18.20", "H -5.49 -1.03 20.07", "H -5.40 0.65 18.28", "H -4.39 -1.80 21.91", "H -4.38 -3.48 23.74", "H -3.80 -5.86 23.26", "H -3.32 -6.56 20.91", "H -3.41 -4.90 19.07", "H -4.41 -1.92 14.73", "H -6.00 3.18 14.86"]}, "run_times": ["rev-vdW-DF2 relaxation of a molecule in VASP, with the learned potential PET-MAD-S choosing the steps, 3 runs (27 atoms): 525 to 1,001 s each on 32 vCPUs (AMD EPYC).", "single points of a molecule in VASP, in rev-vdW-DF2, optB88-vdW, BEEF-vdW (27 atoms): 571 s on 32 vCPUs (AMD EPYC).", "single points of a molecule in VASP, in r²SCAN+rVV10 (27 atoms): 366 s on 32 vCPUs (AMD EPYC).", "search over packings with the learned potential PET-MAD-S and D3, 21 runs (74 to 126 atoms): 631 to 2,458 s each on 32 vCPUs (AMD EPYC, Intel Xeon).", "rev-vdW-DF2 relaxation in VASP, with the learned potential PET-MAD-S choosing the steps, 13 runs (72 to 126 atoms): 449 to 1,707 s each on 32 vCPUs (AMD EPYC, Intel Xeon).", "rev-vdW-DF2 relaxation in VASP, with the learned potential PET-MAD-S choosing the steps, 3 runs (48 atoms): 874 to 1,175 s each on 16 vCPUs (AMD EPYC).", "single points in VASP, in rev-vdW-DF2, optB88-vdW, BEEF-vdW, 4 runs (72 to 126 atoms): 399 to 827 s each on 32 vCPUs (AMD EPYC, Intel Xeon).", "single points in VASP, in r²SCAN+rVV10, 5 runs (48 to 126 atoms): 958 to 2,140 s each on 32 vCPUs (AMD EPYC, Intel Xeon).", "single points in VASP, in rev-vdW-DF2, with spin, 3 runs (75 to 126 atoms): 681 to 1,124 s each on 32 vCPUs (AMD EPYC, Intel Xeon).", "single points in VASP, in rev-vdW-DF2, optB88-vdW, BEEF-vdW (48 atoms): 665 s on 16 vCPUs (Intel Xeon).", "search over packings with the learned potential PET-MAD-S and D3, 10 runs (61 to 75 atoms): 234 to 699 s each on 16 vCPUs (AMD EPYC, Intel Xeon)."]}